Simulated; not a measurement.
{"formula": "Ba2WN3", "space_group": "P-1", "property": "effective masses", "method": {"name": "r²SCAN without spin–orbit coupling or phonons, as the bare bands' conductivity masses, averaged over each edge's carriers at 300 K", "program": "The DFT code and BoltzTraP2 26.3.1", "known_error": "We have no test on bands as narrow as its holes', whose masses depend strongly on the functional, and whose real carriers often hop as small polarons, while in our tests the electrons' masses of 12 semiconductors were 8% off HSE06's."}, "notes": ["A carrier's mass is the harmonic mean over directions.", "The distance to the next band is the least at one k-point, among the states within 0.1 eV of the edge.", "Coordinates of k are in the reciprocal axes of the conventional cell."], "structure": {"cell": {"a": 6.198, "b": 6.434, "c": 7.248, "alpha": 72.55, "beta": 68, "gamma": 63.55}, "sites": [["Ba", "2i", 0.0787, 0.192, 0.1799], ["Ba", "2i", 0.3423, 0.57, 0.292], ["W", "2i", 0.3552, 0.0601, 0.6888], ["N", "2i", 0.1132, 0.3509, 0.75], ["N", "2i", 0.3178, 0.915, 0.496], ["N", "2i", 0.4099, 0.8373, 0.9103]], "relaxed_in": "r²SCAN", "starting_structure": "a guess, made by putting other elements into a known structure and scaling its cell"}, "values": {"electron_mass_mₑ": 0.71, "electron_masses_by_direction_mₑ": {"at 10° from [011]": 0.63, "at 28° from the normal to the bc plane": 0.7, "at 16° from [1−11]": 0.81}, "electron_density_of_states_mass_mₑ": 1.1, "effective_density_of_conduction_states_at_300_K_per_cm3": 2.9e+19, "conduction_bottom_at": "near k = (0.02, −0.33, 0.19)", "distance_to_the_next_conduction_band_eV": 0.53, "hole_mass_mₑ": 8.8, "hole_masses_by_direction_mₑ": {"at 20° from [11−1]": 5.3, "at 13° from c": 11, "at 12° from the normal to the bc plane": 17}, "hole_density_of_states_mass_mₑ": 13, "effective_density_of_valence_states_at_300_K_per_cm3": 1.2e+21, "valence_top_at": "near k = (0.11, 0.15, −0.13)", "distance_to_the_next_valence_band_eV": 1.57}, "ground_state": {"method": "r²SCAN", "program": "dft", "energy_above_hull_meV_per_atom": 1, "magnetic_order": "none"}, "notes_on_the_results": {"notes": ["The remaining notes are on the crystal's structure and ground state.", "At its size, the gap in r²SCAN is typically 20 to 40% too narrow, by our tests, and can be under half the real one."]}, "run_times": {"this_property": ["r²SCAN single point with band energies, 5 runs (12 atoms, 100 k-points): from 13 s (bands at 123 k-points) to 22 s (bands at 320 k-points) on 16 vCPUs (AMD EPYC), summing to 86 s.", "r²SCAN single point with band energies (12 atoms, 100 k-points, bands at 1 k-point): 22 s on 4 vCPUs (AMD EPYC).", "BoltzTraP2, band interpolation and Boltzmann transport (12 atoms, 3 bands, 611 irreducible k-points): 7 s on 4 vCPUs (AMD EPYC).", "Together these used 25 vCPU-minutes."]}}